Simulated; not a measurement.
{"series": "Local modes of an interstitial atom in diamond", "what_changes": "the atom, with its charge", "about": "These values are gathered from the members' own records, and the series may have further members that aren't given here. A pair of members is compared in the methods that have both. The methods disagree on it if two put it in opposite orders, each by more than any stated margin, and it's otherwise too close to tell if one is within that margin. Signs are counted likewise. A percentage is null where the mean size is within the margin. Agreement between methods doesn't show that they're right.", "quantities": [{"quantity": "the harmonic wavenumber of the highest local vibrational mode of the defect's light atoms and their neighbours, in cm⁻¹", "methods_and_checks": [{"for": ["H_i(+1)", "H_i(-1)", "H_i(0)"], "about": "Plane-wave PAW DFT in VASP, by finite displacements, in cells of 64 to 224 sites. Each method relaxes the defect itself, on one fixed lattice. A mode counts as local only outside the host's phonon bands, so a defect with none may still vibrate faster than one whose mode lies in a gap between them. Another method's value is for the mode that is highest in r²SCAN, though it may not be that method's own highest. It's r²SCAN's value times their ratio, which may be from a smaller cell or fewer k-points. A small v is a vacancy. For modes of H, r²SCAN passed a check against 43 measured lines, mostly stretches, in Si, Ge, III–V and II–VI compounds and oxides. Taking the anharmonic fundamental where one is given, it was 3.3% off on average and 12% at worst, and its changes between defects in one host were 15% off, with the right sign in all 61 that were over 3%. Ten of those stretches have only a harmonic value, which was 5% too high on average. With the same anharmonic shifts, HSE06 was about 4% off (mostly too high), PBEsol 6% (mostly too low) and RPBE 3%."}, {"for": ["B_i(+1)", "C_i(+1)", "C_i(-1)", "C_i(-2)", "N_i(+1)", "N_i(-1)", "N_i(0)", "O_i(0)"], "about": "Plane-wave PAW DFT in VASP, by finite displacements, in cells of 64 to 224 sites. Each method relaxes the defect itself, on one fixed lattice. A mode counts as local only outside the host's phonon bands, so a defect with none may still vibrate faster than one whose mode lies in a gap between them. Another method's value is for the mode that is highest in r²SCAN, though it may not be that method's own highest. It's r²SCAN's value times their ratio, which may be from a smaller cell or fewer k-points. A small v is a vacancy. For modes of heavier atoms, r²SCAN passed a check against 45 measured lines in semiconductors, with none in an oxide. It found no mode for one. Its harmonic values of the rest were 2.0% off on average and 9% at worst, and its changes between defects in one host were 8% off, with the right sign in 269 of the 270 that were over 3%. HSE06 was about 2% off, and PBEsol and RPBE 3 to 4% too low."}], "members": [{"member": "H_i(+1)", "note": "In r²SCAN it lies 128% above the host's phonon bands. The light atom with the largest share is H (97%), which is nearest to C at 1.13 Å and C at 1.14 Å.", "r²SCAN": 3081.0, "HSE06": 2880.0, "PBEsol": 2663.0, "RPBE": 2886.0}, {"member": "H_i(-1)", "note": "In r²SCAN it lies 80% above the host's phonon bands. The light atom with the largest share is H (97%), which is nearest to C at 1.16 Å and C at 1.16 Å.", "r²SCAN": 2423.0, "HSE06": 2333.0, "PBEsol": 2496.0, "RPBE": 2451.0}, {"member": "H_i(0)", "note": "In r²SCAN it lies 98% above the host's phonon bands. The light atom with the largest share is H (98%), which is nearest to C at 1.13 Å and C at 1.13 Å.", "r²SCAN": 2675.0, "HSE06": 2660.0, "PBEsol": 2819.0, "RPBE": 2765.0}, {"member": "B_i(+1)", "note": "In r²SCAN it lies 36% above the host's phonon bands. The light atom with the largest share is B (51%), which is nearest to C at 1.32 Å and C at 1.44 Å. Its form may be metastable in r²SCAN. It probably has at least one mode outside the host's bands that wasn't calculated, and so isn't listed.", "r²SCAN": 1834.0, "HSE06": 1832.0, "PBEsol": 1787.0, "RPBE": 1797.0}, {"member": "C_i(+1)", "note": "In r²SCAN it lies 41% above the host's phonon bands. The light atom with the largest share is C (50%), which is nearest to C at 1.28 Å and C at 1.41 Å. It probably has at least one mode outside the host's bands that wasn't calculated, and so isn't listed.", "r²SCAN": 1904.0, "HSE06": 1918.0, "PBEsol": 1861.0, "RPBE": 1869.0}, {"member": "C_i(-1)", "note": "In r²SCAN it lies 43% above the host's phonon bands. The light atom with the largest share is C (52%), which is nearest to C at 1.29 Å and C at 1.39 Å. It probably has at least one mode outside the host's bands that wasn't calculated, and so isn't listed.", "r²SCAN": 1926.0, "HSE06": 1944.0, "PBEsol": 1889.0, "RPBE": 1897.0}, {"member": "C_i(-2)", "note": "In r²SCAN it lies 40% above the host's phonon bands. The light atom with the largest share is C (27%), which is nearest to C at 1.33 Å and C at 1.44 Å. Its form may be metastable in r²SCAN.", "r²SCAN": 1892.0, "HSE06": 1901.0, "PBEsol": 1855.0, "RPBE": 1862.0}, {"member": "N_i(+1)", "note": "In r²SCAN it lies 40% above the host's phonon bands. The light atom with the largest share is N (49%), which is nearest to C at 1.25 Å and C at 1.39 Å.", "r²SCAN": 1883.0, "HSE06": 1904.0, "PBEsol": 1849.0, "RPBE": 1853.0}, {"member": "N_i(-1)", "note": "In r²SCAN it lies 38% above the host's phonon bands. The light atom with the largest share is N (41%), which is nearest to C at 1.27 Å and C at 1.37 Å. It probably has at least one mode outside the host's bands that wasn't calculated, and so isn't listed.", "r²SCAN": 1868.0, "HSE06": 1885.0, "PBEsol": 1839.0, "RPBE": 1842.0}, {"member": "N_i(0)", "note": "In r²SCAN it lies 39% above the host's phonon bands. The light atom with the largest share is N (47%), which is nearest to C at 1.27 Å and C at 1.38 Å. It probably has at least one mode outside the host's bands that wasn't calculated, and so isn't listed.", "r²SCAN": 1879.0, "HSE06": 1896.0, "PBEsol": 1846.0, "RPBE": 1850.0}, {"member": "O_i(0)", "note": "In r²SCAN it lies 44% above the host's phonon bands. The light atom with the largest share is O (60%), which is nearest to C at 1.26 Å and C at 1.27 Å.", "r²SCAN": 1941.0, "HSE06": 1974.0, "PBEsol": 1904.0, "RPBE": 1901.0}], "agreement": {"margin": 10.0, "all methods": {"on_each_member's_sign": {"agree": 11, "disagree": 0}, "on_each_pair's_order": {"agree": 47, "disagree": 1, "too_close_to_tell": 7}}, "HSE06 against r²SCAN": {"on_each_member's_sign": {"agree": 11, "disagree": 0}, "on_each_pair's_order": {"agree": 52, "disagree": 0, "too_close_to_tell": 3}, "mean_difference": -16.3, "mean_absolute_difference_as_percent_of_the_mean_size": 1.9, "mean_absolute_difference_in_changes_between_members_as_percent_of_their_mean_size": 15.6}, "PBEsol against r²SCAN": {"on_each_member's_sign": {"agree": 11, "disagree": 0}, "on_each_pair's_order": {"agree": 48, "disagree": 1, "too_close_to_tell": 6}, "mean_difference": -45.3, "mean_absolute_difference_as_percent_of_the_mean_size": 4.0, "mean_absolute_difference_in_changes_between_members_as_percent_of_their_mean_size": 29.7}, "RPBE against r²SCAN": {"on_each_member's_sign": {"agree": 11, "disagree": 0}, "on_each_pair's_order": {"agree": 50, "disagree": 0, "too_close_to_tell": 5}, "mean_difference": -30.3, "mean_absolute_difference_as_percent_of_the_mean_size": 2.4, "mean_absolute_difference_in_changes_between_members_as_percent_of_their_mean_size": 15.5}}}]}